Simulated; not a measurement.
{"formula": "Sc2PdGe2", "space_group": "C2/m", "property": "plasma frequency and Fermi velocity", "method": {"name": "r²SCAN", "program": "The DFT code and BoltzTraP2 26.3.1", "known_error": "In our tests on 28 metals, its plasma frequencies missed the measured ones by 13% in the median and were mostly too high, most of all in the magnets Fe and FeSn, at 1.7 and 2.6 times the measured."}, "notes": ["BoltzTraP2 interpolated the bands from 884 irreducible k-points. The sums over the Fermi surface are at 300 K, without spin–orbit coupling. The plasma frequency is Drude's, unscreened. All electrons are taken to have one mean free path λ, which isn't calculated. Correlations that make electrons heavier are left out.", "These are the figures of the magnetic order that is given, and can change much with that order."], "caution": "The crystal's structure or ground state is in some doubt; see the notes after the results.", "structure": {"cell": {"a": 10.232, "b": 4.127, "c": 9.696, "beta": 117.54}, "sites": [["Sc", "4i", 0.0019, 0, 0.3251], ["Sc", "4i", 0.1808, 0, 0.1033], ["Pd", "4i", 0.2823, 0, 0.6415], ["Ge", "4i", 0.3648, 0, 0.4228], ["Ge", "4i", 0.4676, 0, 0.1152]], "relaxed_in": "r²SCAN", "starting_structure": "a guess, made by putting other elements into a known structure and scaling its cell"}, "values": {"plasma_frequency_eV": 2.7, "rms_fermi_velocity_1e5_m_per_s": 3.21, "resistivity_times_mean_free_path_1e-16_ohm_m2": 24.7, "lowest_plasma_frequency_eV": 2.28, "highest_plasma_frequency_eV": 2.94, "resistivity_times_mean_free_path_along_best_axis_1e-16_ohm_m2": 21.0, "resistivity_times_mean_free_path_along_worst_axis_1e-16_ohm_m2": 31.8, "spin_polarisation_of_current_percent": 5}, "ground_state": {"method": "r²SCAN", "program": "dft", "energy_above_hull_meV_per_atom": 24, "magnetic_order": "ferromagnetic"}, "notes_on_the_results": {"notes": ["The plasma frequency is 2.94 eV at 19° from a, 2.83 along b and 2.28 at 19° from the normal to the ab plane, with a root mean square of 2.70.", "The resistivity times λ is 21.0 × 10⁻¹⁶ Ω m² at 6° from [10−1], 23.6 along b and 31.8 at 10° from [101], with a harmonic mean of 24.7.", "The mean plasma frequency is 1.96 eV for the majority spin and 1.85 eV for the minority spin, which add in squares. In these sums the two spins have 0.35 and 0.14 states per eV and atom, with root-mean-square velocities of 2.74 and 4.20 × 10⁵ m/s. With one relaxation time, the current's spin polarisation is 5%, in favour of the majority spin.", "The remaining notes are on the crystal's structure and ground state.", "DFT often gives a metal weak moments that the real one lacks, so this one's may not be real."]}, "run_times": {"this_property": ["r²SCAN single point with band energies, 6 runs (10 atoms, 576 k-points, spin-polarised): from 18 s (bands at 134 k-points) to 55 s (bands at 320 k-points) on 16 vCPUs, summing to 3.5 min.", "BoltzTraP2, band interpolation and Boltzmann transport, 3 runs (10 atoms, 12 bands): from 5 s (134 irreducible k-points) to 7 s (884 irreducible k-points) on 4 vCPUs (Intel Xeon), summing to 17 s.", "Together these used 56 vCPU-minutes."]}}